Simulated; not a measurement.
{"formula": "AgGa5Te8", "space_group": "C2", "property": "orbital make-up of the electronic states", "method": {"name": "r²SCAN+rVV10, with Löwdin's projections of the states", "program": "our DFT code", "known_error": "In our tests on 61 crystals, our DFT code and VASP agreed within 0.05 eV on a centre and 1 point on a share nine times in ten, but another choice of orbitals often changes a share by 10 to 60% of itself, and typically moves a centre by 0.1 eV, or by 0.3 for an early metal's d and 0.7 for a metal's p."}, "notes": ["Our DFT code projects the states on free atoms' orbitals, made orthogonal by Löwdin's method, and our own script averages over energy, so counts and shares are approximate.", "A shell's centre is the mean energy of the middle 80% of its filled states, over all its element's atoms, and its marks are the means around their 10% and 90% points. Its count includes its share of the bonds, so a formally empty shell has one too.", "Energies are from the valence-band top, and states are counted down to −12 eV, or −17 for Ga 4s, Ga 4p, Te 5s and Te 5p. A shell may have gaps between its marks, so its centre is a mean and needn't be a level. Weight in a distant band can pull a mark far out, and the centre too.", "The shares of the highest filled and the lowest empty state are means over any states that are degenerate with them. Those within 0.3 eV can differ, since a flatter band nearby can outweigh that state.", "The rest of the states lies in shells that aren't named, such as most elements' outer s, or in no orbital, as between the atoms. Most metals' empty p shells aren't projected on, so their neighbours' counts and shares take in part of that weight.", "These states are calculated without spin–orbit coupling, which would split Te 5p, and could mix or swap the make-up of the band edges.", "The remaining notes are on the crystal's structure and ground state.", "The ground state's two gaps alone don't show whether spin–orbit coupling has inverted the bands.", "r²SCAN+rVV10 puts Cu's and Ag's filled d levels too high, so such a compound's gap is typically 0.6 to 1.1 eV too narrow, and can close.", "With spin–orbit coupling a gap in r²SCAN+rVV10 is usually too narrow, unless the bands are inverted, so it needn't be nearer the real one than the gap without."], "values": {"filled_shells": {"Ag 4d": {"electrons_per_atom": 9.9, "centre_eV": -3.9, "lower_mark_eV": -4.5, "upper_mark_eV": -2.1}, "Ga 4s": {"electrons_per_atom": 1.2, "centre_eV": -7.28, "lower_mark_eV": -12.1, "upper_mark_eV": -4.3}, "Ga 4p": {"electrons_per_atom": 1.9, "centre_eV": null, "lower_mark_eV": null, "upper_mark_eV": -1.8}, "Te 5s": {"electrons_per_atom": 1.7, "centre_eV": -11.27, "lower_mark_eV": -12.4, "upper_mark_eV": -6.5}, "Te 5p": {"electrons_per_atom": 4.2, "centre_eV": -2.8, "lower_mark_eV": -5.9, "upper_mark_eV": -0.8}}, "shares_within_0.3_eV_of_the_valence_band_top_percent": {"Te 5p": 83, "Ag 4d": 8, "Ga 4p": 3, "Te 5s": 1, "Ga 4s": 1, "the rest": 3}, "shares_within_0.3_eV_of_the_conduction_band_bottom_percent": {"Te 5p": 41, "Ga 4s": 36, "Ga 4p": 9, "Te 5s": 8, "the rest": 5}, "shares_of_the_highest_filled_state_percent": {"Te 5p": 84, "Ag 4d": 8, "Ga 4p": 1, "Te 5s": 1, "Ga 4s": 1, "the rest": 3}, "shares_of_the_lowest_empty_state_percent": {"Ga 4s": 40, "Te 5p": 35, "Te 5s": 12, "Ga 4p": 8, "the rest": 4}}, "structure": {"cell": {"a": 8.497, "b": 11.877, "c": 8.516, "beta": 90.36}, "sites": [["Ag", "2a", 0, 0, 0], ["Ga", "2a", 0, 0.4835, 0], ["Ga", "2b", 0, 0.01, 0.5], ["Ga", "2b", 0, 0.4949, 0.5], ["Ga", "4c", 0.2358, 0.2465, 0.2515], ["Te", "4c", 0.0073, 0.6277, 0.2477], ["Te", "4c", 0.0265, 0.1368, 0.7435], ["Te", "4c", 0.2435, 0.8669, 0.4822], ["Te", "4c", 0.2477, 0.3569, 0.9876]], "relaxed_in": "r²SCAN+rVV10", "starting_structure": "a guess, made by putting other elements into another crystal's structure, and relaxing or resizing it with learned potentials"}, "ground_state": {"method": "r²SCAN+rVV10", "program": "our DFT code", "energy_above_hull_meV_per_atom": 0, "magnetic_order": "none"}, "notes_on_the_results": {"notes": ["Part of Ga 4p lies far down, among the s bands, which pull its lower mark down to −11.6 eV, and can pull its centre too, which comes out at −4.94 eV, so neither is given as a value.", "The remaining notes are on the crystal's structure and ground state.", "An estimate puts this formula's other structure higher. It rests on a stored DFT result in our DFT code's r²SCAN, shifted by a fit to the scale of our DFT code's r²SCAN+rVV10. Only the shift depends on a structure that a learned potential relaxed."]}, "run_times": {"this_property": ["Our DFT code, r²SCAN+rVV10 single point with density of states (14 atoms, 100 k-points, 448-point k-mesh for the density of states): 97 s on 16 vCPUs (AMD EPYC)."]}}